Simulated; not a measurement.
{"formula": "Mg3Al5", "space_group": "P6_3/mmc", "property": "plasma frequency and Fermi velocity", "method": {"name": "r²SCAN", "program": "The DFT code and BoltzTraP2 26.3.1", "known_error": "In our tests on 28 metals, its plasma frequencies missed the measured ones by 13% in the median and were mostly too high, most of all in the magnets Fe and FeSn, at 1.7 and 2.6 times the measured."}, "notes": ["BoltzTraP2 interpolated the bands from 960 irreducible k-points. The sums over the Fermi surface are at 300 K, without spin–orbit coupling. The plasma frequency is Drude's, unscreened. All electrons are taken to have one mean free path λ, which isn't calculated. Correlations that make electrons heavier are left out."], "values": {"plasma_frequency_eV": 5.09, "rms_fermi_velocity_1e5_m_per_s": 7.71, "resistivity_times_mean_free_path_1e-16_ohm_m2": 15.7, "lowest_plasma_frequency_eV": 5.06, "highest_plasma_frequency_eV": 5.15, "resistivity_times_mean_free_path_along_best_axis_1e-16_ohm_m2": 15.6, "resistivity_times_mean_free_path_along_worst_axis_1e-16_ohm_m2": 15.8}, "structure": {"cell": {"a": 5.289, "c": 12.949}, "sites": [["Mg", "2a", 0, 0, 0], ["Mg", "4f", "1/3", "2/3", 0.1339], ["Al", "4f", "1/3", "2/3", 0.5782], ["Al", "6h", 0.8361, 0.6722, 0.25]], "relaxed_in": "r²SCAN", "starting_structure": "a guess, made by putting other elements into another crystal's structure, and relaxing or resizing it with learned potentials"}, "ground_state": {"method": "r²SCAN", "program": "dft", "energy_above_hull_meV_per_atom": 88, "magnetic_order": "none"}, "notes_on_the_results": {"notes": ["The plasma frequency is 5.06 eV in the ab plane and 5.15 along c, with a root mean square of 5.09. On their own k-mesh, these sums have 0.33 states per eV and atom at the Fermi level.", "The resistivity times λ is 15.8 × 10⁻¹⁶ Ω m² in the ab plane and 15.6 along c, with a harmonic mean of 15.7."]}, "run_times": {"this_property": ["r²SCAN single point with band energies, 9 runs (16 atoms, 192 k-points): from 7 s (bands at 36 k-points) to 27 s (bands at 960 k-points) on 16 vCPUs (AMD EPYC), summing to 2.0 min.", "BoltzTraP2, band interpolation and Boltzmann transport, 5 runs (16 atoms): from 9 s (9 bands, 36 irreducible k-points) to 19 s (9 bands, 960 irreducible k-points) on 4 vCPUs (AMD EPYC), summing to 68 s.", "Together these used 37 vCPU-minutes."]}}